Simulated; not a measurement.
{"material": "Fm-3m ThO₂(111) on R-3m SrUO₄(01-12)", "family": "junctions of semiconductors and insulators", "design": {"substrate": "SrUO4", "film": "ThO2", "fit": 1}, "method": "One abrupt interface between two stoichiometric slabs in vacuum, at 0 K, with the film strained to the substrate. Each crystal was relaxed beforehand in r²SCAN+rVV10 in VASP. The learned potential PET-MAD ranked its faces and endings, and with D3 chose the arrangement, and but for a ferromagnet set the film's thinning and inner displacements and each slab's far face, which DFT holds as they are. r²SCAN+rVV10 in our DFT code (PAW, 480 eV, dipole correction) relaxed up to 6 Å on each side of the interface, and the same atoms of each slab alone, for up to three pairs of endings. The values are those of the pair with the highest work of separation less what its two cuts cost in the potential. Band edges are those of the unstrained bulk crystals in HSE06, plus any spin–orbit shift from r²SCAN in VASP, lined up by the atoms' potentials in each slab's middle, and followed to the interface along any field there.", "check_against_measurements": {"summary": "The valence offsets were compared with published measurements on 103 pairs, whatever face was measured, and the conduction offsets on 40, many of them derived from measured gaps. They were 0.91 and 0.93 eV off (root mean square). Half of the valence offsets were within 0.38 eV, but 19 missed by over 1 eV, and the worst by 3.9 eV. Sorted afterwards, those with a face that is said to be made neutral by a partly filled plane, or with a warning of a field, did no better than predicting no change, and those with a gap of over 6 eV were about 1.2 eV off. The work and the dipole are unchecked. About a fifth of the library was added after this comparison: most of its magnets, ordered alloys and semimetals, every crystal of over 24 atoms, and those with Pr, Nd or a noble gas.", "properties": {"valence offset": {"bar": "missed, with a mean error in a change of 0.92 eV, against a bar of 0.35 and 1.76 for predicting no change", "least_change_taken_as_resolved": "0.95 eV"}, "conduction offset": {"bar": "missed, with a mean error in a change of 0.70 eV, against a bar of 0.35 and 1.42 for predicting no change", "least_change_taken_as_resolved": "0.95 eV"}}}, "known_limit": "Our DFT code often warns that a k-mesh, which is shifted off Γ, lacks the crystal's symmetry. For 107 bulk crystals with that warning, the HSE06 gaps were within 0.1 eV of VASP's. Its effect on the slabs is untested.", "warnings": ["Nothing tests whether the two crystals would react, or whether this interface could be grown. Other faces, endings or oxygen contents can give very different values."], "substrate": {"formula": "SrUO4", "space_group": "R-3m", "lattice_lengths_A": [3.905, 3.905, 18.553], "face": "(01-12)", "cells_in_the_ending": 1, "outer_planes_before_relaxing": "O₂, SrU at 0.9 Å, O₂ at 1.7 Å", "hse06_gap_eV": 3.36, "spin_orbit_coupling_included": true, "bare_ionisation_energy_eV": 6.97, "bare_electron_affinity_eV": 3.61}, "film": {"formula": "ThO2", "space_group": "Fm-3m", "lattice_lengths_A": [5.59, 5.59, 5.59], "face": "(111)", "cells_in_the_ending": 1, "outer_planes_before_relaxing": "O, Th at 0.8 Å, O at 1.6 Å", "hse06_gap_eV": 6.03, "spin_orbit_coupling_included": true, "bare_ionisation_energy_eV": 7.14, "bare_electron_affinity_eV": 1.11}, "fit": "2 cells of ThO₂(111) on 1 of SrUO₄(01-12), with [10-1] along [2-1-10], in 25.7 Å² and 72 atoms; the film is strained by −1.2% and −3.9% in the plane and +2.9% along its normal", "values": {"valence_offset_eV": -0.07, "conduction_offset_eV": 2.6, "work_of_separation_J_per_m2": 1.76, "shortest_distance_across_A": 2.42, "interface_dipole_eV": 0.1, "alignment": "between types I and II, as the two valence edges are nearly level"}, "standard_errors": {}, "definitions": {"valence_offset_eV": "The film's valence edge less the substrate's.", "conduction_offset_eV": "The film's conduction edge less the substrate's.", "work_of_separation_J_per_m2": "The energy to part the interface into two relaxed slabs, with the film still strained.", "shortest_distance_across_A": "The shortest distance between an atom of the substrate and one of the film.", "interface_dipole_eV": "How far joining raises the film's levels against the substrate's, from where a common vacuum level puts them."}, "search": ["the learned potential PET-MAD, with D3's dispersion, relaxed 32 placings, and has a work of separation of 1.63 J/m² for this one", "SrUO₄ ends, before relaxing and in one cell of its face, in O₂, SrU at 0.9 Å, O₂ at 1.7 Å", "ThO₂ ends, before relaxing and in one cell of its face, in O, Th at 0.8 Å, O at 1.6 Å"], "other_endings": [], "bonding": "shortest distance across 2.42 Å (O–U, the film's atom first); contacts within 1.17 times their covalent radii and 0.7 Å of both atoms' shortest: O–U 3.9 per nm² at 2.42 Å, Th–O 7.8 per nm² at 2.43–2.60 Å, O–Sr 3.9 per nm² at 2.47 Å", "structure": {"cell_A": [[3.905, 0.0, 0.0], [0.0, 6.583, 0.0], [0.0, 0.0, 50.4]], "symbols": "O O Sr U O O O O Sr U O O O O Sr U O O O O Sr U O O O O Sr U O O O O Sr U O O O Th O O Th O O Th O O Th O O Th O O Th O O Th O O Th O O Th O O Th O O Th O O Th O", "substrate_atoms": 36, "positions_from_the_learned_potential_A": [[2.1, 3.25, 6.51], [0.01, 5.77, 6.61], [1.98, 0.7, 7.29], [0.0, 4.01, 7.43], [0.07, 2.14, 8.06], [1.93, 4.96, 8.29], [3.88, 4.31, 9.68], [1.96, 0.49, 9.85], [0.0, 1.93, 10.55], [1.95, 5.23, 10.54], [1.95, 3.39, 11.22], [0.0, 6.09, 11.44], [1.95, 5.55, 12.83], [3.9, 1.67, 13.04], [1.95, 3.11, 13.72], [0.0, 6.4, 13.72], [0.0, 4.55, 14.4], [1.95, 0.66, 14.61], [0.0, 0.13, 16.01], [1.95, 2.83, 16.22], [0.0, 4.27, 16.9], [1.95, 0.98, 16.9], [1.95, 5.7, 17.57], [0.0, 1.82, 17.79], [1.95, 1.3, 19.22], [0.01, 3.99, 19.41], [1.96, 5.44, 20.08], [0.0, 2.14, 20.07], [0.0, 0.3, 20.77], [1.96, 3.02, 21.01], [0.01, 2.47, 22.43], [1.96, 5.18, 22.6], [0.01, 0.05, 23.27], [1.96, 3.33, 23.25], [1.96, 1.48, 24.03], [0.01, 4.22, 24.19], [0.02, 4.61, 43.89], [1.97, 3.51, 43.1], [0.02, 2.43, 42.22], [1.97, 3.48, 40.69], [0.01, 2.39, 39.84], [0.01, 4.59, 38.98], [0.01, 2.37, 37.35], [0.01, 4.58, 36.51], [1.97, 3.5, 35.65], [0.01, 4.57, 34.03], [1.97, 3.48, 33.18], [0.01, 2.4, 32.33], [1.96, 3.45, 30.75], [0.01, 2.36, 29.85], [0.01, 4.56, 29.06], [0.01, 2.33, 27.45], [0.01, 4.53, 26.51], [1.96, 3.45, 25.76], [1.97, 1.32, 43.89], [0.02, 0.22, 43.1], [1.97, 5.72, 42.22], [0.02, 0.19, 40.69], [1.97, 5.68, 39.84], [1.97, 1.3, 38.98], [1.97, 5.67, 37.35], [1.97, 1.29, 36.51], [0.01, 0.21, 35.65], [1.97, 1.28, 34.03], [0.01, 0.19, 33.18], [1.97, 5.69, 32.33], [0.01, 0.16, 30.74], [1.97, 5.65, 29.85], [1.96, 1.28, 29.04], [1.96, 5.63, 27.45], [1.96, 1.25, 26.55], [0.01, 0.17, 25.76]], "relaxed_positions_A": [[2.1, 3.25, 6.51], [0.01, 5.77, 6.61], [1.98, 0.7, 7.29], [0.0, 4.01, 7.43], [0.07, 2.14, 8.06], [1.93, 4.96, 8.29], [3.88, 4.31, 9.68], [1.96, 0.49, 9.85], [0.0, 1.93, 10.55], [1.95, 5.23, 10.54], [1.95, 3.39, 11.22], [0.0, 6.09, 11.44], [1.95, 5.55, 12.83], [3.9, 1.67, 13.04], [1.95, 3.11, 13.72], [0.0, 6.4, 13.72], [0.0, 4.55, 14.4], [1.95, 0.66, 14.61], [0.0, 0.13, 16.01], [1.95, 2.83, 16.22], [0.0, 4.27, 16.9], [1.95, 0.98, 16.9], [1.95, 5.7, 17.57], [0.0, 1.82, 17.79], [1.95, 1.29, 19.19], [0.0, 3.99, 19.4], [1.96, 5.43, 20.08], [0.0, 2.14, 20.08], [0.0, 0.3, 20.75], [1.96, 2.99, 20.97], [0.01, 2.46, 22.38], [1.96, 5.16, 22.58], [0.01, 0.04, 23.27], [1.96, 3.32, 23.27], [1.96, 1.47, 23.98], [0.01, 4.19, 24.13], [0.01, 4.58, 43.89], [1.97, 3.48, 43.09], [0.01, 2.4, 42.21], [1.96, 3.45, 40.69], [0.01, 2.36, 39.83], [0.01, 4.57, 38.97], [0.01, 2.35, 37.35], [0.01, 4.55, 36.5], [1.96, 3.47, 35.65], [0.01, 4.54, 34.03], [1.96, 3.46, 33.18], [0.01, 2.37, 32.33], [1.96, 3.43, 30.71], [0.01, 2.35, 29.86], [0.01, 4.54, 29.03], [0.01, 2.32, 27.39], [0.01, 4.52, 26.53], [1.96, 3.44, 25.69], [1.96, 1.29, 43.89], [0.01, 0.19, 43.09], [1.96, 5.69, 42.21], [0.01, 0.16, 40.69], [1.96, 5.65, 39.83], [1.96, 1.27, 38.97], [1.96, 5.64, 37.35], [1.96, 1.26, 36.5], [0.01, 0.18, 35.65], [1.96, 1.25, 34.03], [0.01, 0.16, 33.18], [1.96, 5.66, 32.33], [0.01, 0.15, 30.71], [1.96, 5.63, 29.86], [1.96, 1.25, 29.0], [1.96, 5.61, 27.4], [1.96, 1.22, 26.56], [0.01, 0.13, 25.74]], "largest_force_eV_per_A": 0.059}, "notes_on_the_results": {"warnings": ["In the slab of ThO₂, the elements' potentials have shifted from the bulk's by amounts that differ by 0.29 eV, and their mean places its edges."]}, "run_times": ["structure search with the learned potential PET-MAD and D3 (72 atoms): 97 s on 16 vCPUs (AMD EPYC).", "r²SCAN+rVV10 potentials and edges of a bulk crystal in our DFT code (6 atoms): 7 s on 16 vCPUs (Intel Xeon).", "HSE06 band edges of a bulk crystal in our DFT code (6 atoms): 26 s on 16 vCPUs (AMD EPYC).", "r²SCAN+rVV10 potentials and edges of a bulk crystal in our DFT code (3 atoms): 4 s on 16 vCPUs (AMD EPYC).", "HSE06 band edges of a bulk crystal in our DFT code (3 atoms): 6 s on 16 vCPUs (AMD EPYC).", "r²SCAN+rVV10 relaxation of a slab in our DFT code, 2 runs (36 to 72 atoms): 734 to 1,679 s each on 16 vCPUs (AMD EPYC, Intel Xeon).", "r²SCAN+rVV10 single point of a slab in our DFT code, 2 runs (36 to 72 atoms): 52 to 419 s each on 16 vCPUs (AMD EPYC).", "r²SCAN+rVV10 relaxation of a slab in our DFT code (36 atoms): 205 s on 16 vCPUs (Intel Xeon).", "r²SCAN+rVV10 single point of a slab in our DFT code (36 atoms): 18 s on 16 vCPUs (AMD EPYC)."]}